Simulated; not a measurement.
{"formula": "RaMg2(AsO4)2", "space_group": "R-3", "property": "effective masses", "method": {"name": "r²SCAN without spin–orbit coupling or phonons, as the bare bands' conductivity masses, averaged over each edge's carriers at 300 K", "program": "The DFT code and BoltzTraP2 26.3.1"}, "notes": ["A carrier's mass is the harmonic mean over directions.", "The distance to the next band is the least at one k-point, among the states within 0.1 eV of the edge.", "Spin–orbit coupling on its heavy atoms can change the masses markedly.", "The remaining notes are on the crystal's structure and ground state.", "Nearly all the compounds of Ra from which the hull is built are copies of like elements' compounds, so a missing competing phase is likelier than usual.", "The gap in r²SCAN is typically 20 to 30% too narrow, by our tests."], "caution": "Some of these results are doubtful; see the notes after them.", "values": {"electron_mass_mₑ": 0.43, "electron_masses_by_direction_mₑ": {"in the ab plane": 0.41, "along c": 0.46}, "electron_density_of_states_mass_mₑ": 0.42, "effective_density_of_conduction_states_at_300_K_per_cm3": 6.9e+18, "conduction_bottom_at": "Γ", "distance_to_the_next_conduction_band_eV": 1.73, "hole_mass_mₑ": 3.1, "hole_masses_by_direction_mₑ": {"in the ab plane": 3.1, "along c": 3.0}, "hole_density_of_states_mass_mₑ": 5.0, "effective_density_of_valence_states_at_300_K_per_cm3": 2.8e+20, "valence_top_at": "Γ", "distance_to_the_next_valence_band_eV": 0.0}, "structure": {"cell": {"a": 5.018, "c": 24.172}, "sites": [["Ra", "3a", 0, 0, 0], ["Mg", "6c", 0, 0, 0.1695], ["As", "6c", 0, 0, 0.4288], ["O", "6c", 0, 0, 0.36], ["O", "18f", 0.0064, 0.3495, 0.2154]], "relaxed_in": "r²SCAN", "starting_structure": "a guess, made by putting other elements into another crystal's structure, with its cell estimated from like compounds, by learned potentials and a fit to DFT's volumes"}, "ground_state": {"method": "r²SCAN", "program": "dft", "energy_above_hull_meV_per_atom": 0, "magnetic_order": "none"}, "notes_on_the_results": {"notes": ["Two bands meet at the valence top, to within 5 meV."], "on_the_method": {"known_error": "We have no test on bands as narrow as its holes', whose masses depend strongly on the functional, and whose real carriers often hop as small polarons, while in our tests the electrons' masses of 12 semiconductors were 8% off HSE06's."}}, "run_times": {"this_property": ["r²SCAN single point with band energies, 2 runs (13 atoms, 64 k-points): 24 s (bands at 73 k-points) and 27 s (bands at 56 k-points) on 4 vCPUs (Intel Xeon).", "r²SCAN single point with band energies, 3 runs (13 atoms, 64 k-points): from 10 s (bands at 251 k-points) to 21 s (bands at 320 k-points) on 16 vCPUs, summing to 42 s.", "BoltzTraP2, band interpolation and Boltzmann transport (13 atoms, 5 bands, 356 irreducible k-points): 6 s on 4 vCPUs (Intel Xeon).", "Together these used 15 vCPU-minutes."]}}